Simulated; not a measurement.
{"material": "amorphous La₅₃Si₂₈Al₁₉ oxide", "family": "silicate, aluminate and oxynitride glasses", "design": {"Al": 19, "Mg": 0, "Sr": 0, "La": 53, "Y": 0, "Sc": 0, "Ta": 0, "Ti": 0, "nitrogen": 0}, "nominal_atomic_percent": {"La": 20.08, "Si": 10.61, "Al": 7.2, "O": 62.12}, "method": "One small cell of this glass, which a learned potential quenched from the melt. r²SCAN in the DFT code relaxed the atoms without spin, in a cell whose volume the potential had set, and HSE06 was run on the result. A gap lies between a cell's highest filled and lowest empty levels at Γ, so tail and defect states count. The formation energy is from the elements' crystals and O₂ and N₂ molecules, with no correction. The quench is many orders of magnitude faster than any real melt's, and the glass has no hydrogen or pores, so a deposited film may be denser or lighter. This composition may crystallise or unmix when it is really melted.", "check_against_measurements": "None of these values has been checked against measurements.", "atoms_in_the_cell": {"Al": 6, "La": 16, "O": 51, "Si": 9}, "shows_crystalline_order": false, "formation_energy_ev_per_atom": -3.415, "r2scan_gap_ev": 4.418, "hse06_gap_ev": 5.541, "relaxation": {"converged": true, "steps": 8, "energy_change_ev": -0.142, "largest_force_left_ev_per_angstrom": 0.05}, "structure_from_the_learned_potential": {"cubic_cell_side_angstrom": 10.667, "positions_angstrom": {"Al": [[2.104, 4.67, 6.994], [6.342, 2.811, 3.431], [4.127, 4.607, 4.703], [7.292, 2.27, 0.609], [2.8, 9.637, 1.853], [9.15, 3.915, 2.443]], "La": [[9.629, 2.487, 5.385], [5.734, 7.494, 8.73], [6.884, 9.287, 1.204], [1.686, 7.548, 9.582], [0.883, 0.171, 7.582], [4.627, 3.29, 8.627], [10.584, 7.243, 2.285], [3.356, 2.084, 1.883], [8.129, 5.479, 10.375], [10.026, 6.484, 6.577], [7.842, 0.705, 8.437], [2.698, 7.861, 5.374], [7.23, 6.164, 4.102], [0.589, 3.304, 10.021], [10.297, 0.214, 1.051], [8.783, 9.563, 4.631]], "O": [[6.447, 9.92, 7.175], [2.038, 3.575, 8.318], [3.077, 0.053, 0.394], [10.241, 0.676, 3.67], [1.652, 5.593, 0.435], [6.853, 8.15, 5.31], [5.119, 9.519, 9.886], [3.55, 3.738, 0.118], [4.032, 5.794, 1.698], [5.119, 1.645, 4.01], [2.082, 0.138, 3.058], [6.613, 4.924, 8.238], [1.325, 6.209, 4.077], [0.932, 9.47, 5.084], [6.832, 7.208, 0.005], [6.895, 10.427, 3.54], [1.137, 2.095, 1.112], [8.625, 9.458, 9.783], [2.675, 9.498, 8.73], [8.107, 3.044, 3.579], [8.809, 3.306, 0.816], [2.719, 3.932, 3.8], [4.226, 6.335, 4.264], [8.304, 7.268, 8.212], [10.589, 8.538, 8.164], [0.842, 4.287, 5.743], [10.454, 1.185, 9.278], [8.293, 4.978, 6.029], [4.734, 9.834, 4.986], [9.945, 7.133, 10.274], [7.765, 2.696, 7.028], [6.027, 2.726, 1.721], [7.98, 0.698, 0.771], [9.392, 0.414, 6.534], [9.383, 7.277, 4.565], [3.953, 1.122, 8.787], [9.15, 9.019, 2.258], [1.303, 1.36, 5.482], [9.26, 4.505, 8.39], [5.845, 7.523, 2.622], [4.618, 8.016, 6.72], [1.296, 8.884, 1.058], [8.721, 5.603, 2.183], [5.733, 4.233, 4.209], [3.74, 4.483, 6.39], [1.702, 6.395, 7.249], [6.67, 2.431, 9.654], [3.821, 6.197, 9.724], [3.187, 8.123, 2.767], [0.019, 3.942, 3.318], [4.557, 10.353, 2.338]], "Si": [[1.036, 0.266, 4.311], [3.769, 10.406, 9.595], [7.897, 4.256, 7.462], [9.297, 8.162, 9.14], [4.346, 6.987, 2.748], [5.725, 9.031, 6.055], [5.32, 0.055, 3.72], [3.271, 5.323, 0.338], [1.258, 4.591, 4.153]]}}, "structure_relaxed_by_dft": {"cubic_cell_side_angstrom": 10.667, "positions_angstrom": {"Al": [[2.122, 4.654, 7.008], [6.343, 2.801, 3.448], [4.122, 4.604, 4.692], [7.327, 2.299, 0.622], [2.79, 9.664, 1.869], [9.152, 3.889, 2.491]], "La": [[9.614, 2.47, 5.428], [5.819, 7.462, 8.689], [6.862, 9.251, 1.164], [1.739, 7.577, 9.558], [0.841, 0.169, 7.594], [4.681, 3.332, 8.633], [10.564, 7.256, 2.249], [3.344, 2.098, 1.863], [8.093, 5.375, 10.36], [10.022, 6.465, 6.558], [7.821, 0.738, 8.506], [2.68, 7.835, 5.37], [7.219, 6.189, 4.094], [0.557, 3.35, 10.021], [10.269, 0.236, 1.021], [8.743, 9.573, 4.643]], "O": [[6.432, 9.89, 7.207], [2.059, 3.55, 8.325], [3.096, 0.073, 0.411], [10.214, 0.665, 3.674], [1.677, 5.61, 0.384], [6.81, 8.147, 5.33], [5.104, 9.414, 9.962], [3.591, 3.743, 0.112], [4.01, 5.813, 1.674], [5.123, 1.645, 4.028], [2.059, 0.162, 3.067], [6.601, 4.99, 8.165], [1.28, 6.188, 4.109], [0.929, 9.459, 5.069], [6.854, 7.136, 10.656], [6.895, 10.448, 3.505], [1.172, 2.12, 1.082], [8.625, 9.41, 9.785], [2.688, 9.611, 8.746], [8.106, 3.018, 3.626], [8.902, 3.224, 0.887], [2.707, 3.925, 3.796], [4.196, 6.34, 4.248], [8.345, 7.236, 8.202], [10.609, 8.534, 8.184], [0.847, 4.253, 5.77], [10.398, 1.215, 9.288], [8.28, 4.985, 5.998], [4.729, 9.847, 4.98], [9.977, 7.09, 10.277], [7.686, 2.699, 7.006], [6.06, 2.717, 1.736], [7.899, 0.672, 0.583], [9.348, 0.425, 6.568], [9.349, 7.302, 4.553], [4.258, 1.127, 8.926], [9.126, 9.015, 2.228], [1.259, 1.341, 5.498], [9.242, 4.446, 8.351], [5.822, 7.517, 2.601], [4.555, 8.046, 6.73], [1.269, 8.93, 1.053], [8.72, 5.57, 2.192], [5.727, 4.246, 4.186], [3.748, 4.499, 6.382], [1.708, 6.384, 7.247], [6.817, 2.725, 9.683], [3.849, 6.168, 9.682], [3.157, 8.127, 2.752], [0.023, 3.907, 3.35], [4.55, 10.359, 2.346]], "Si": [[1.011, 0.264, 4.31], [3.839, 10.41, 9.644], [7.868, 4.257, 7.425], [9.318, 8.121, 9.156], [4.32, 6.994, 2.734], [5.68, 9.04, 6.072], [5.324, 0.063, 3.719], [3.288, 5.323, 0.302], [1.247, 4.57, 4.181]]}}, "run_times": ["a learned potential's quench at 7 K/ps in LAMMPS, 4 melts to a run, 4 runs (399 to 401 atoms): 2,780 to 2,839 s each on 4 vCPUs (AMD EPYC).", "a learned potential's quench of 6 small cells in LAMMPS (79 atoms): 216 s on 4 vCPUs (AMD EPYC).", "r²SCAN relaxation, 6 runs (79 to 82 atoms): 27 to 76 s each on 16 vCPUs (AMD EPYC).", "r²SCAN single point, 6 runs (79 to 82 atoms): 9 to 14 s each on 16 vCPUs (AMD EPYC, Intel Xeon).", "HSE06 single point, 6 runs (79 to 82 atoms): 19 to 27 s each on 16 vCPUs (AMD EPYC, Intel Xeon)."]}